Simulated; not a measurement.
{"property": "nucleation of a metal on a surface: a small cluster, flat against heaped", "metal": "Pd", "atoms": 2, "substrate": "W(110), with half a layer of O in threefold hollows (2×1)", "series": ["Pd clusters on W(110), with half a layer of O in threefold hollows (2×1), by the number of atoms", "Clusters of 2 atoms on W(110), with half a layer of O in threefold hollows (2×1), by the metal", "Clusters of 2 Pd atoms, by the substrate"], "slab": "The slab was cut from the bulk crystal, with 4 atomic layers. The lowest 2 are held at the bulk's places. Its cell has 72 atoms.", "method": "Plane-wave PAW DFT, with a dipole correction, a 3×3 k-mesh and 0.15 eV of Gaussian smearing, from which the energies are extrapolated to none. r²SCAN+rVV10 (cutoff 570 eV) chose the structures. RPBE (510 eV) and PBEsol (510 eV) relaxed those again wherever they give a value, with no wider search. All are on r²SCAN+rVV10's lattice. In the DFT code each final energy had a search for lower electronic states with collinear spins, which doesn't try every magnetic order. There is no spin–orbit, zero-point or thermal term, and no vibrations were calculated. The free atom is in each method's lowest state, which needn't be the real atom's.", "search": "The learned potentials PET-MAD-S v1.6.0 and PET-OMat-S v1.0.0 (with D3) and a third one relaxed 350 random, grown and altered starts, and any that split or came within 4.3 Å of its periodic image was dropped. r²SCAN+rVV10 at 450 eV on a 2×2 k-mesh shifted off Γ began to relax 5 of their low structures, and went on with 2, of which 1 had the full settings. A potential also chose some of the relaxations' steps, but every structure here ends on DFT's own forces (at most 0.06 eV/Å, or 0.08 in the other relaxed methods).", "definitions": "A cluster is heaped if an atom sits on top of others, or stands over 1.2 Å above one and clearly further from the slab, so an upright one counts. Any other is called flat, and can be tilted, puckered or even three-dimensional. Either may be a saddle. One under which a bond of the slab has parted counts apart, as reacted. Reactions, alloying and defects weren't searched for. But for their difference, the energies are of the lower of flat and heaped, and a positive binding is a gain.", "known_errors": "This method missed our own marks against measurements. In r²SCAN+rVV10, dimers' binding on metals had a median error of 47% (0.09 eV; always guessing the measured median gives 34%), too strong in 6 of 14, with the right sign in 10 of 11 changes over 0.1 eV. Lone atoms' binding, nearly all on metals, had a median error of 26% (0.53 eV; always guessing the measured median gives 15%), too strong in 21 of 26, with the right sign in 48 of 62 changes over 0.1 eV. Whether the flat cluster of six is the lower gave the observed wetting in 50 of 59 pairs, and wrongly said 'wets' in 9 and 'does not wet' in 0, while guessing that metals alone are wetted gets 50. No nitride, silica or passivated face was among these. A search of twice the effort from another seed, on 25 random pairs of this sort, ended over 0.1 eV lower for 8 of 129 structures and as much higher for 1 (by at most 1.2 eV, or 11% of that one's binding against free atoms). It found 6 forms that the first hadn't, and missed 3. With a denser mesh (and a metal one layer thicker) or a wider sheet, the binding per atom of 12 clusters of four against free atoms moved by at most 0.09 eV (2%). Heaped less flat moved by at most 0.11 eV (10% of its mean size), but for one case whose new search missed the lowest heap, by 2.0 eV.", "doubts": ["Bulk Pd is magnetic in r²SCAN+rVV10 and RPBE, which the real metal isn't."], "energies_eV": {"binding per atom, against lone adatoms": {"r²SCAN+rVV10": 0.07, "RPBE": 0.04, "PBEsol": 0.08}, "binding of the last atom, against a lone adatom": {"r²SCAN+rVV10": 0.13, "RPBE": 0.08, "PBEsol": 0.16}, "energy per atom over the bulk metal": {"r²SCAN+rVV10": 0.15, "RPBE": -0.02, "PBEsol": 0.16}, "binding per atom, against free atoms": {"r²SCAN+rVV10": 4.29, "RPBE": 3.11, "PBEsol": 4.28}}, "agreement_on_the_sign": {"binding per atom, against lone adatoms": "too close to tell, as a value is within 0.04 eV of zero"}, "forms_not_found": {"heaped": "The potentials' search gave no heaped structure, so DFT tried none."}, "structures_in_r²SCAN+rVV10": {"surface_cell_ang": [[10.95, 0.0], [-3.65, 10.32]], "flat": {"shape": "a line", "raised_atoms": 0, "distances_between_neighbours_ang": [2.85], "each_atom's_nearest_in_the_slab_ang": ["W 2.58, W 2.63, W 2.68, O 2.85", "W 2.61, W 2.64, W 2.66, O 2.95, O 2.97"], "heights_over_the_clean_slab's_highest_atom_but_H_ang": [0.85, 0.9], "largest_move_of_a_slab_atom_but_H_ang": 0.12, "bader_charge_e": -0.58, "atoms'_Hirshfeld_moments_muB": [0.0, 0.0], "moment_of_the_cell_muB": 0.0, "work_function_eV": 4.57, "binding_within_the_cluster_lifted_off_and_frozen_eV": 1.13, "binding_of_that_frozen_cluster_to_the_slab_eV": 7.45, "distance_to_its_periodic_image_ang": 8.1, "atoms_from_its_middle_ang": ["Pd -0.50 1.33 -0.02", "Pd 0.50 -1.33 0.02"], "nearest_slab_atoms_ang": ["W 0.04 2.83 -2.05", "W 0.94 0.25 -2.00", "W -1.74 0.09 -1.99", "W 1.85 -2.35 -2.01", "W -0.82 -2.48 -1.98", "O -3.21 1.02 -0.86", "O -2.30 -1.58 -0.86", "O 3.34 -1.51 -0.86", "O 2.46 1.11 -0.84", "W -2.59 2.69 -1.99", "O 1.50 3.68 -0.86"]}}, "lone_adatom": {"binding_against_the_free_atom_eV": {"r²SCAN+rVV10": 4.22, "RPBE": 3.07, "PBEsol": 4.2}, "in_r²SCAN+rVV10": {"each_atom's_nearest_in_the_slab_ang": ["W 2.56, W 2.63, W 2.68, O 2.86"], "heights_over_the_clean_slab's_highest_atom_but_H_ang": [0.83], "largest_move_of_a_slab_atom_but_H_ang": 0.1, "bader_charge_e": -0.29, "atoms'_Hirshfeld_moments_muB": [0.0], "moment_of_the_cell_muB": 0.0, "work_function_eV": 4.75}}, "free_atom's_unpaired_electrons": {"r²SCAN+rVV10": 0.0, "RPBE": 0.0, "PBEsol": 0.0}, "bulk_metal_cohesive_energy_eV": {"r²SCAN+rVV10": 4.44, "RPBE": 3.09, "PBEsol": 4.44}, "clean_slab_in_r²SCAN+rVV10": {"work_function_eV": 5.13}, "run_times": ["relaxations with a learned potential, and not DFT, 3 runs (73 to 74 atoms): 4 to 13 s each on one shared H100.", "search for a cluster's structures on the learned potential PET-MAD-S v1.6.0, 2 runs (73 to 74 atoms): 156 to 413 s each on 8 vCPUs (AMD EPYC).", "search for a cluster's structures on the learned potential PET-OMat-S v1.0.0, 2 runs (73 to 74 atoms): 96 to 239 s each on 8 vCPUs (AMD EPYC, Intel Xeon).", "r²SCAN+rVV10 points of a first look at a cluster, in the DFT code, 2 runs (73 to 74 atoms): 10 s each on one H100.", "r²SCAN+rVV10 points of a first look at a cluster (first steps chosen on PET-MAD-S v1.6.0, corrected to them), in the DFT code, 3 runs (73 to 74 atoms): 18 to 19 s each on one H100.", "r²SCAN+rVV10 points of a first look at a cluster (first steps chosen on PET-OMat-S v1.0.0, corrected to them), in the DFT code, 3 runs (73 to 74 atoms): 16 to 24 s each on one H100.", "r²SCAN+rVV10 points that relax a cluster (first steps chosen on PET-OMat-S v1.0.0, corrected to them), in the DFT code (74 atoms): 27 s on one H100.", "r²SCAN+rVV10 points that relax a cluster, with the search for lower states (first steps chosen on PET-MAD-S v1.6.0, corrected to them), in the DFT code, 2 runs (73 to 74 atoms): 52 to 68 s each on one H100.", "RPBE points that relax a cluster, with the search for lower states (first steps chosen on PET-MAD-S v1.6.0, corrected to them), in the DFT code, 2 runs (73 to 74 atoms): 34 to 35 s each on one H100.", "PBEsol points that relax a cluster, with the search for lower states (first steps chosen on PET-MAD-S v1.6.0, corrected to them), in the DFT code, 2 runs (73 to 74 atoms): 31 to 58 s each on one H100.", "r²SCAN+rVV10 single points of a cluster lifted off its slab, with the search for lower states, in the DFT code (2 atoms): 11 s on one H100.", "r²SCAN+rVV10 relaxation of a clean slab (72 atoms): 1,632 s on 16 vCPUs (Intel Xeon).", "test of whether clusters break a slab's bonds, on the learned potential PET-MAD-S v1.6.0 (76 atoms): 99 s on 4 vCPUs (AMD EPYC).", "test of whether clusters break a slab's bonds, on the learned potential PET-OMat-S v1.0.0 (76 atoms): 71 s on 4 vCPUs (Intel Xeon).", "drawing of a cluster's random starts, 14 runs (73 to 78 atoms): 2 to 4 s each on 4 vCPUs (AMD EPYC, Intel Xeon).", "RPBE relaxation of a clean slab, 2 runs (72 atoms): 111 to 597 s each on 16 vCPUs (Intel Xeon).", "PBEsol relaxation of a clean slab, 2 runs (72 atoms): 80 to 734 s each on 16 vCPUs (AMD EPYC, Intel Xeon).", "r²SCAN+rVV10 single point of a clean slab, with the search for lower states, in the DFT code (72 atoms): 975 s on 16 vCPUs (AMD EPYC).", "r²SCAN+rVV10 states of a free atom in the DFT code (1 atoms): 141 s on 8 vCPUs (AMD EPYC).", "r²SCAN+rVV10 relaxation of a bulk metal in the DFT code (1 atoms): 12 s on 8 vCPUs (AMD EPYC).", "RPBE single point of a clean slab, with the search for lower states, in the DFT code (72 atoms): 310 s on 16 vCPUs (AMD EPYC).", "RPBE states of a free atom in the DFT code (1 atoms): 17 s on 8 vCPUs (AMD EPYC).", "RPBE relaxation of a bulk metal in the DFT code (1 atoms): 14 s on 8 vCPUs (AMD EPYC).", "PBEsol single point of a clean slab, with the search for lower states, in the DFT code (72 atoms): 642 s on 16 vCPUs (AMD EPYC).", "PBEsol states of a free atom in the DFT code (1 atoms): 21 s on 8 vCPUs (AMD EPYC).", "PBEsol relaxation of a bulk metal in the DFT code (1 atoms): 9 s on 8 vCPUs (AMD EPYC)."]}